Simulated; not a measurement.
{"series": "Ir clusters on TiN(111), with a full layer of O in the places of the next N", "what_changes": "the number of atoms", "about": "These values are gathered from the members' own records, and the series may have further members that aren't given here. A pair of members is compared in the methods that have both. The methods disagree on it if two put it in opposite orders, each by more than any stated margin, and it's otherwise too close to tell if one is within that margin. Signs are counted likewise. A percentage is null where the mean size is within the margin. Agreement between methods doesn't show that they're right.", "quantities": [{"quantity": "heaped less flat, for the whole cluster (positive if flat is lower), in eV", "methods_and_checks": ["Slab DFT in our DFT code, on the lowest flat and heaped clusters that a search with learned potentials and DFT found. Each semilocal method relaxed those, and any hybrid's or VASP's values are single points. A positive binding is a gain. One that breaks or much stretches a bond of the slab counts as reacted, and is used only where no other was found, or where most clusters react. A cluster is heaped if an atom sits on top of others, or stands over 1.2 Å above one and clearly further from the slab, so an upright one counts. Any other is called flat, and can be tilted, puckered or even three-dimensional. Either may be a saddle. This method missed our own marks against measurements. In r²SCAN+rVV10, dimers' binding on metals had a median error of 47% (0.09 eV; always guessing the measured median gives 34%), too strong in 6 of 14, with the right sign in 10 of 11 changes over 0.1 eV. Lone atoms' binding, nearly all on metals, had a median error of 26% (0.53 eV; always guessing the measured median gives 15%), too strong in 21 of 26, with the right sign in 48 of 62 changes over 0.1 eV. Whether the flat cluster of six is the lower gave the observed wetting in 50 of 59 pairs, and wrongly said 'wets' in 9 and 'does not wet' in 0, while guessing that metals alone are wetted gets 50. No nitride, silica or passivated face was among these. The search can miss a form's lowest cluster, and the slab, its mesh or a sheet's cell can be too small. A search of twice the effort from another seed, on 25 random pairs whose surface mostly stays intact, ended over 0.1 eV lower for 8 of 129 structures and as much higher for 1 (by at most 1.2 eV, or 11% of that one's binding against free atoms). It found 6 forms that the first hadn't, and missed 3. With a denser mesh (and a metal one layer thicker) or a wider sheet, the binding per atom of 12 clusters of four against free atoms moved by at most 0.09 eV (2%). Heaped less flat moved by at most 0.11 eV (10% of its mean size), but for one case whose new search missed the lowest heap, by 2.0 eV."], "members": [{"member": "2 atoms", "note": "A reacted structure lies 1.4 eV lower in r²SCAN+rVV10. Its own record lists doubts.", "r²SCAN+rVV10": 0.32, "PBEsol": 0.58}, {"member": "3 atoms", "note": "A reacted structure lies 0.6 eV lower in r²SCAN+rVV10. Its own record lists doubts.", "r²SCAN+rVV10": -0.45}, {"member": "4 atoms", "note": "Its flat form's atoms differ in height by 1.2 Å, so that form isn't a level layer. Its own record lists doubts.", "r²SCAN+rVV10": -0.78, "PBEsol": -0.87}, {"member": "5 atoms", "note": "A reacted structure lies 1.1 eV lower in r²SCAN+rVV10. Its own record lists doubts.", "r²SCAN+rVV10": -1.41, "PBEsol": -1.48}, {"member": "6 atoms", "note": "Its own record lists doubts.", "r²SCAN+rVV10": -2.18, "RPBE": -2.51, "PBEsol": -1.73}], "agreement": {"margin": 0.05, "all methods": {"on_each_member's_sign": {"agree": 4, "disagree": 0}, "on_each_pair's_order": {"agree": 6, "disagree": 0}}, "PBEsol against r²SCAN+rVV10": {"on_each_member's_sign": {"agree": 4, "disagree": 0}, "on_each_pair's_order": {"agree": 6, "disagree": 0}, "mean_difference": 0.138, "mean_absolute_difference_as_percent_of_the_mean_size": 18.6, "mean_absolute_difference_in_changes_between_members_as_percent_of_their_mean_size": 24.0}}}, {"quantity": "binding of the last atom, against a lone adatom, in eV", "methods_and_checks": ["Slab DFT in our DFT code, on the lowest flat and heaped clusters that a search with learned potentials and DFT found. Each semilocal method relaxed those, and any hybrid's or VASP's values are single points. A positive binding is a gain. One that breaks or much stretches a bond of the slab counts as reacted, and is used only where no other was found, or where most clusters react. A cluster is heaped if an atom sits on top of others, or stands over 1.2 Å above one and clearly further from the slab, so an upright one counts. Any other is called flat, and can be tilted, puckered or even three-dimensional. Either may be a saddle. This method missed our own marks against measurements. In r²SCAN+rVV10, dimers' binding on metals had a median error of 47% (0.09 eV; always guessing the measured median gives 34%), too strong in 6 of 14, with the right sign in 10 of 11 changes over 0.1 eV. Lone atoms' binding, nearly all on metals, had a median error of 26% (0.53 eV; always guessing the measured median gives 15%), too strong in 21 of 26, with the right sign in 48 of 62 changes over 0.1 eV. Whether the flat cluster of six is the lower gave the observed wetting in 50 of 59 pairs, and wrongly said 'wets' in 9 and 'does not wet' in 0, while guessing that metals alone are wetted gets 50. No nitride, silica or passivated face was among these. The search can miss a form's lowest cluster, and the slab, its mesh or a sheet's cell can be too small. A search of twice the effort from another seed, on 25 random pairs whose surface mostly stays intact, ended over 0.1 eV lower for 8 of 129 structures and as much higher for 1 (by at most 1.2 eV, or 11% of that one's binding against free atoms). It found 6 forms that the first hadn't, and missed 3. With a denser mesh (and a metal one layer thicker) or a wider sheet, the binding per atom of 12 clusters of four against free atoms moved by at most 0.09 eV (2%). Heaped less flat moved by at most 0.11 eV (10% of its mean size), but for one case whose new search missed the lowest heap, by 2.0 eV."], "members": [{"member": "2 atoms", "note": "A reacted structure lies 1.4 eV lower in r²SCAN+rVV10. Its own record lists doubts.", "r²SCAN+rVV10": 2.98, "PBEsol": 2.97}, {"member": "3 atoms", "note": "A reacted structure lies 0.6 eV lower in r²SCAN+rVV10. Its own record lists doubts.", "r²SCAN+rVV10": 3.45, "PBEsol": 3.47}, {"member": "4 atoms", "note": "Its flat form's atoms differ in height by 1.2 Å, so that form isn't a level layer. Its own record lists doubts.", "r²SCAN+rVV10": 3.58, "RPBE": 4.28, "PBEsol": 3.95}, {"member": "5 atoms", "note": "A reacted structure lies 1.1 eV lower in r²SCAN+rVV10. Its own record lists doubts.", "r²SCAN+rVV10": 3.66, "RPBE": 3.21, "PBEsol": 3.85}, {"member": "6 atoms", "note": "Its own record lists doubts.", "r²SCAN+rVV10": 4.37, "RPBE": 4.4, "PBEsol": 4.47}], "agreement": {"margin": 0.05, "all methods": {"on_each_member's_sign": {"agree": 5, "disagree": 0}, "on_each_pair's_order": {"agree": 9, "disagree": 1}}, "PBEsol against r²SCAN+rVV10": {"on_each_member's_sign": {"agree": 5, "disagree": 0}, "on_each_pair's_order": {"agree": 9, "disagree": 1}, "mean_difference": 0.134, "mean_absolute_difference_as_percent_of_the_mean_size": 3.8, "mean_absolute_difference_in_changes_between_members_as_percent_of_their_mean_size": 31.1}, "RPBE against r²SCAN+rVV10": {"on_each_member's_sign": {"agree": 3, "disagree": 0}, "on_each_pair's_order": {"agree": 2, "disagree": 1}, "mean_difference": 0.0933, "mean_absolute_difference_as_percent_of_the_mean_size": 10.2, "mean_absolute_difference_in_changes_between_members_as_percent_of_their_mean_size": 145.6}}}, {"quantity": "energy per atom over the bulk metal, in eV", "methods_and_checks": ["Slab DFT in our DFT code, on the lowest flat and heaped clusters that a search with learned potentials and DFT found. Each semilocal method relaxed those, and any hybrid's or VASP's values are single points. A positive binding is a gain. One that breaks or much stretches a bond of the slab counts as reacted, and is used only where no other was found, or where most clusters react. A cluster is heaped if an atom sits on top of others, or stands over 1.2 Å above one and clearly further from the slab, so an upright one counts. Any other is called flat, and can be tilted, puckered or even three-dimensional. Either may be a saddle. This method missed our own marks against measurements. In r²SCAN+rVV10, dimers' binding on metals had a median error of 47% (0.09 eV; always guessing the measured median gives 34%), too strong in 6 of 14, with the right sign in 10 of 11 changes over 0.1 eV. Lone atoms' binding, nearly all on metals, had a median error of 26% (0.53 eV; always guessing the measured median gives 15%), too strong in 21 of 26, with the right sign in 48 of 62 changes over 0.1 eV. Whether the flat cluster of six is the lower gave the observed wetting in 50 of 59 pairs, and wrongly said 'wets' in 9 and 'does not wet' in 0, while guessing that metals alone are wetted gets 50. No nitride, silica or passivated face was among these. The search can miss a form's lowest cluster, and the slab, its mesh or a sheet's cell can be too small. A search of twice the effort from another seed, on 25 random pairs whose surface mostly stays intact, ended over 0.1 eV lower for 8 of 129 structures and as much higher for 1 (by at most 1.2 eV, or 11% of that one's binding against free atoms). It found 6 forms that the first hadn't, and missed 3. With a denser mesh (and a metal one layer thicker) or a wider sheet, the binding per atom of 12 clusters of four against free atoms moved by at most 0.09 eV (2%). Heaped less flat moved by at most 0.11 eV (10% of its mean size), but for one case whose new search missed the lowest heap, by 2.0 eV."], "members": [{"member": "2 atoms", "note": "A reacted structure lies 1.4 eV lower in r²SCAN+rVV10. Its own record lists doubts.", "r²SCAN+rVV10": 4.46, "PBEsol": 4.64}, {"member": "3 atoms", "note": "A reacted structure lies 0.6 eV lower in r²SCAN+rVV10. Its own record lists doubts.", "r²SCAN+rVV10": 3.8, "RPBE": 3.43, "PBEsol": 3.98}, {"member": "4 atoms", "note": "Its flat form's atoms differ in height by 1.2 Å, so that form isn't a level layer. Its own record lists doubts.", "r²SCAN+rVV10": 3.44, "RPBE": 2.91, "PBEsol": 3.52}, {"member": "5 atoms", "note": "A reacted structure lies 1.1 eV lower in r²SCAN+rVV10. Its own record lists doubts.", "r²SCAN+rVV10": 3.21, "RPBE": 2.81, "PBEsol": 3.27}, {"member": "6 atoms", "note": "Its own record lists doubts.", "r²SCAN+rVV10": 2.94, "RPBE": 2.54, "PBEsol": 3.0}], "agreement": {"margin": 0.04, "all methods": {"on_each_member's_sign": {"agree": 5, "disagree": 0}, "on_each_pair's_order": {"agree": 10, "disagree": 0}}, "PBEsol against r²SCAN+rVV10": {"on_each_member's_sign": {"agree": 5, "disagree": 0}, "on_each_pair's_order": {"agree": 10, "disagree": 0}, "mean_difference": 0.112, "mean_absolute_difference_as_percent_of_the_mean_size": 3.1, "mean_absolute_difference_in_changes_between_members_as_percent_of_their_mean_size": 9.9}, "RPBE against r²SCAN+rVV10": {"on_each_member's_sign": {"agree": 4, "disagree": 0}, "on_each_pair's_order": {"agree": 6, "disagree": 0}, "mean_difference": -0.425, "mean_absolute_difference_as_percent_of_the_mean_size": 12.7, "mean_absolute_difference_in_changes_between_members_as_percent_of_their_mean_size": 17.1}}}]}